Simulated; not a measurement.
{"formula": "Zr6MnSi2", "space_group": "P-62m", "property": "Bader charges", "method": {"name": "r²SCAN, with Bader's analysis of the density", "program": "our DFT code", "known_error": "In our tests on over 100 crystals, our DFT code's and VASP's mean charges of an element differed by 0.01 e in the median, and by about 0.3 e at most, in perchlorates, where our DFT code's match a calculation with all the electrons."}, "notes": ["Sites are numbered by element in the order of the structure's list, and are given only where an element's atoms differ by 0.05 e or more.", "A Bader charge is not an oxidation state: in a salt it's usually smaller, and in an alloy it also counts how the atoms share the space.", "Our own script averages the atoms' charges, and gives any maximum of the density on a bond between two like atoms of a non-metal or metalloid to those atoms.", "Electrons between the atoms, as in an electride, count as an atom's unless the density has a maximum there.", "The remaining notes are on the crystal's structure and ground state.", "r²SCAN can give a metal moments that are too large, or that the real one lacks, and can choose the wrong order."], "structure": {"cell": {"a": 7.435, "c": 3.718}, "sites": [["Zr", "3f", 0.4123, 0, 0], ["Zr", "3g", 0.7475, 0, 0.5], ["Mn", "1a", 0, 0, 0], ["Si", "2d", "1/3", "2/3", 0.5]], "relaxed_in": "r²SCAN", "starting_structure": "a guess, made by putting other elements into a known structure and scaling its cell"}, "values": {"mean_charges_e": {"Zr": 0.99, "Mn": -1.95, "Si": -2.01}, "charges_of_unlike_sites_e": {"Zr1": 1.11, "Zr2": 0.88}, "mean_basin_volumes_Å3": {"Zr": 17.3, "Mn": 22.6, "Si": 25.8}}, "ground_state": {"method": "r²SCAN", "program": "our DFT code", "energy_above_hull_meV_per_atom": 102, "magnetic_order": "ferromagnetic"}, "run_times": {"this_property": ["Our DFT code, r²SCAN single point with Bader charges (9 atoms, 624 k-points, spin-polarised): 2.3 min on 4 vCPUs (AMD EPYC)."]}}